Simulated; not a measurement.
{"series": "Ordered monolayers: R–PO(OH)₂ → RPO₃H* + ½ H₂; bare Au(111); 3.43 molecules per nm²", "what_changes": "the tail", "about": "These values are gathered from the members' own records, and the series may have further members that aren't given here. A pair of members is compared in the methods that have both. The methods disagree on it if two put it in opposite orders, each by more than any stated margin, and it's otherwise too close to tell if one is within that margin. Signs are counted likewise. A percentage is null where the mean size is within the margin. Agreement between methods doesn't show that they're right.", "quantities": [{"quantity": "the energy of the equation, per molecule, in eV", "methods_and_checks": ["Plane-wave PAW DFT in VASP 6.6.1, at 0 K with no vibrations. rev-vdW-DF2 relaxed the structures, and r²SCAN+rVV10, optB88-vdW and BEEF-vdW are single points on those. These calculations missed our marks against measured monolayers, as their changes of work function are off by 69 to 87%, mostly too negative, and their energies are unchecked. A second, harder search of 55 random layers found a packing over 0.1 eV lower for 3 of them, by up to 0.3 eV (16%). It moved their changes of work function, which depend strongly on the packing, by about 0.14 eV (12%) on average, and by up to 1.6 eV."], "members": [{"member": "R = ethyl", "rev-vdW-DF2": -0.51, "r²SCAN+rVV10": -0.64, "optB88-vdW": -0.67, "BEEF-vdW": -0.09}, {"member": "R = butyl", "rev-vdW-DF2": -0.68, "r²SCAN+rVV10": -0.81, "optB88-vdW": -0.9, "BEEF-vdW": -0.23}, {"member": "R = 1H,1H,2H,2H-perfluorohexyl", "rev-vdW-DF2": -0.79, "r²SCAN+rVV10": -1.05, "optB88-vdW": -1.16, "BEEF-vdW": -0.46}, {"member": "R = pentafluorophenyl", "rev-vdW-DF2": -0.74, "r²SCAN+rVV10": -0.96, "optB88-vdW": -1.02, "BEEF-vdW": -0.32}, {"member": "R = phenyl", "rev-vdW-DF2": -0.65, "r²SCAN+rVV10": -0.79, "optB88-vdW": -0.87, "BEEF-vdW": -0.26}, {"member": "R = benzyl", "rev-vdW-DF2": -0.82, "r²SCAN+rVV10": -1.0, "optB88-vdW": -1.07, "BEEF-vdW": -0.27}, {"member": "R = octyl", "rev-vdW-DF2": -1.0, "r²SCAN+rVV10": -1.13, "optB88-vdW": -1.35, "BEEF-vdW": -0.51}, {"member": "R = 1H,1H,2H,2H-perfluorodecyl", "rev-vdW-DF2": -1.04, "r²SCAN+rVV10": -1.4, "optB88-vdW": -1.66, "BEEF-vdW": -0.83}, {"member": "R = 11-aminoundecyl", "rev-vdW-DF2": -1.35, "r²SCAN+rVV10": -1.49, "optB88-vdW": -1.83, "BEEF-vdW": -0.79}, {"member": "R = 11-hydroxyundecyl", "rev-vdW-DF2": -1.31, "r²SCAN+rVV10": -1.46, "optB88-vdW": -1.79, "BEEF-vdW": -0.76}, {"member": "R = undec-10-enyl", "rev-vdW-DF2": -1.23, "r²SCAN+rVV10": -1.37, "optB88-vdW": -1.68, "BEEF-vdW": -0.7}, {"member": "R = undecyl", "rev-vdW-DF2": -1.24, "r²SCAN+rVV10": -1.37, "optB88-vdW": -1.69, "BEEF-vdW": -0.71}, {"member": "R = 12,12,12-trifluorododecyl", "rev-vdW-DF2": -1.38, "r²SCAN+rVV10": -1.54, "optB88-vdW": -1.9, "BEEF-vdW": -0.88}, {"member": "R = biphenyl-4-yl", "rev-vdW-DF2": -0.95, "r²SCAN+rVV10": -1.1, "optB88-vdW": -1.3, "BEEF-vdW": -0.53}, {"member": "R = dodecyl", "rev-vdW-DF2": -1.33, "r²SCAN+rVV10": -1.47, "optB88-vdW": -1.83, "BEEF-vdW": -0.79}, {"member": "R = octadecyl", "rev-vdW-DF2": -1.85, "r²SCAN+rVV10": -1.96, "optB88-vdW": -2.57, "BEEF-vdW": -1.24}], "agreement": {"margin": 0.1, "all methods": {"on_each_member's_sign": {"agree": 15, "disagree": 0, "too_close_to_tell": 1}, "on_each_pair's_order": {"agree": 87, "disagree": 2, "too_close_to_tell": 31}}, "r²SCAN+rVV10 against rev-vdW-DF2": {"on_each_member's_sign": {"agree": 16, "disagree": 0}, "on_each_pair's_order": {"agree": 92, "disagree": 0, "too_close_to_tell": 28}, "mean_difference": -0.167, "mean_absolute_difference_as_percent_of_the_mean_size": 15.8, "mean_absolute_difference_in_changes_between_members_as_percent_of_their_mean_size": 14.7}, "optB88-vdW against rev-vdW-DF2": {"on_each_member's_sign": {"agree": 16, "disagree": 0}, "on_each_pair's_order": {"agree": 98, "disagree": 0, "too_close_to_tell": 22}, "mean_difference": -0.401, "mean_absolute_difference_as_percent_of_the_mean_size": 38.1, "mean_absolute_difference_in_changes_between_members_as_percent_of_their_mean_size": 44.1}, "BEEF-vdW against rev-vdW-DF2": {"on_each_member's_sign": {"agree": 15, "disagree": 0, "too_close_to_tell": 1}, "on_each_pair's_order": {"agree": 88, "disagree": 2, "too_close_to_tell": 30}, "mean_difference": 0.469, "mean_absolute_difference_as_percent_of_the_mean_size": 44.5, "mean_absolute_difference_in_changes_between_members_as_percent_of_their_mean_size": 27.7}}}, {"quantity": "the change of work function, in eV", "methods_and_checks": ["Plane-wave PAW DFT in VASP 6.6.1, at 0 K with no vibrations. rev-vdW-DF2 relaxed the structures, and r²SCAN+rVV10, optB88-vdW and BEEF-vdW are single points on those. These calculations missed our marks against measured monolayers, as their changes of work function are off by 69 to 87%, mostly too negative, and their energies are unchecked. A second, harder search of 55 random layers found a packing over 0.1 eV lower for 3 of them, by up to 0.3 eV (16%). It moved their changes of work function, which depend strongly on the packing, by about 0.14 eV (12%) on average, and by up to 1.6 eV."], "members": [{"member": "R = ethyl", "rev-vdW-DF2": -0.85, "r²SCAN+rVV10": -0.72, "optB88-vdW": -0.81, "BEEF-vdW": -0.62}, {"member": "R = butyl", "rev-vdW-DF2": -0.8, "r²SCAN+rVV10": -0.67, "optB88-vdW": -0.77, "BEEF-vdW": -0.58}, {"member": "R = 1H,1H,2H,2H-perfluorohexyl", "rev-vdW-DF2": 0.77, "r²SCAN+rVV10": 0.92, "optB88-vdW": 0.84, "BEEF-vdW": 1.03}, {"member": "R = pentafluorophenyl", "rev-vdW-DF2": 0.66, "r²SCAN+rVV10": 0.76, "optB88-vdW": 0.74, "BEEF-vdW": 0.92}, {"member": "R = phenyl", "rev-vdW-DF2": -0.82, "r²SCAN+rVV10": -0.7, "optB88-vdW": -0.82, "BEEF-vdW": -0.59}, {"member": "R = benzyl", "rev-vdW-DF2": -0.81, "r²SCAN+rVV10": -0.68, "optB88-vdW": -0.77, "BEEF-vdW": -0.58}, {"member": "R = octyl", "rev-vdW-DF2": -0.83, "r²SCAN+rVV10": -0.7, "optB88-vdW": -0.8, "BEEF-vdW": -0.6}, {"member": "R = 1H,1H,2H,2H-perfluorodecyl", "rev-vdW-DF2": 0.85, "r²SCAN+rVV10": 1.01, "optB88-vdW": 0.9, "BEEF-vdW": 1.12}, {"member": "R = 11-aminoundecyl", "rev-vdW-DF2": -1.18, "r²SCAN+rVV10": -1.05, "optB88-vdW": -1.15, "BEEF-vdW": -0.94}, {"member": "R = 11-hydroxyundecyl", "rev-vdW-DF2": 0.09, "r²SCAN+rVV10": 0.23, "optB88-vdW": 0.13, "BEEF-vdW": 0.32}, {"member": "R = undec-10-enyl", "rev-vdW-DF2": -0.65, "r²SCAN+rVV10": -0.51, "optB88-vdW": -0.62, "BEEF-vdW": -0.42}, {"member": "R = undecyl", "rev-vdW-DF2": -0.75, "r²SCAN+rVV10": -0.62, "optB88-vdW": -0.72, "BEEF-vdW": -0.52}, {"member": "R = 12,12,12-trifluorododecyl", "rev-vdW-DF2": -0.07, "r²SCAN+rVV10": 0.07, "optB88-vdW": -0.03, "BEEF-vdW": 0.17}, {"member": "R = biphenyl-4-yl", "rev-vdW-DF2": -0.87, "r²SCAN+rVV10": -0.74, "optB88-vdW": -0.83, "BEEF-vdW": -0.64}, {"member": "R = dodecyl", "rev-vdW-DF2": -0.81, "r²SCAN+rVV10": -0.68, "optB88-vdW": -0.77, "BEEF-vdW": -0.58}, {"member": "R = octadecyl", "rev-vdW-DF2": -0.82, "r²SCAN+rVV10": -0.69, "optB88-vdW": -0.76, "BEEF-vdW": -0.6}], "agreement": {"margin": 0.3, "all methods": {"on_each_member's_sign": {"agree": 14, "disagree": 0, "too_close_to_tell": 2}, "on_each_pair's_order": {"agree": 70, "disagree": 0, "too_close_to_tell": 50}}, "r²SCAN+rVV10 against rev-vdW-DF2": {"on_each_member's_sign": {"agree": 14, "disagree": 0, "too_close_to_tell": 2}, "on_each_pair's_order": {"agree": 71, "disagree": 0, "too_close_to_tell": 49}, "mean_difference": 0.133, "mean_absolute_difference_as_percent_of_the_mean_size": 18.2, "mean_absolute_difference_in_changes_between_members_as_percent_of_their_mean_size": 1.9}, "optB88-vdW against rev-vdW-DF2": {"on_each_member's_sign": {"agree": 14, "disagree": 0, "too_close_to_tell": 2}, "on_each_pair's_order": {"agree": 71, "disagree": 0, "too_close_to_tell": 49}, "mean_difference": 0.0406, "mean_absolute_difference_as_percent_of_the_mean_size": 5.6, "mean_absolute_difference_in_changes_between_members_as_percent_of_their_mean_size": 2.8}, "BEEF-vdW against rev-vdW-DF2": {"on_each_member's_sign": {"agree": 14, "disagree": 0, "too_close_to_tell": 2}, "on_each_pair's_order": {"agree": 70, "disagree": 0, "too_close_to_tell": 50}, "mean_difference": 0.236, "mean_absolute_difference_as_percent_of_the_mean_size": 32.5, "mean_absolute_difference_in_changes_between_members_as_percent_of_their_mean_size": 2.1}}}]}